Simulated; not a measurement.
{"series": "Adsorption of the hydrides of Ge, As, Se and Br on bare MgO(100)", "what_changes": "the element", "about": "These values are gathered from the members' own records, and the series may have further members that aren't given here. A pair of members is compared in the methods that have both. The methods disagree on it if two put it in opposite orders, each by more than any stated margin, and it's otherwise too close to tell if one is within that margin. Signs are counted likewise. A percentage is null where the mean size is within the margin. Agreement between methods doesn't show that they're right.", "quantities": [{"quantity": "adsorption energy, in eV", "methods_and_checks": ["Plane-wave PAW DFT, with one adsorbate in a periodic slab's cell. A learned potential proposed the poses, r²SCAN+rVV10 relaxed the best, and the other functionals took its lowest structure, which they relaxed again on metals and left as it was elsewhere, so another form may be lower in them. Each value is for the lowest structure found in which the adsorbate stays whole, counted from the clean slab and the free adsorbate, and is negative for binding. A member that reacted in every start, or in effect in its lowest structure, is missing. Reactions weren't searched for and no barrier was calculated, so a member with no remark on a lower product may be only metastable too. Members can also differ in their cell, as each one's coverage shows, and unlike surfaces in their slab's thickness and in how fully they're ended."], "members": [{"member": "GeH4", "note": "0.7 per nm²; no bond to the surface; its class is unchecked against measurements", "r²SCAN+rVV10": -0.3, "rev-vdW-DF2": -0.22, "RPBE-D3": -0.43, "HSE06-D3": -0.45, "ωB97M-V": -0.32}, {"member": "AsH3", "note": "0.7 per nm²; As partly bonded to the surface's Mg at 3.02 Å; its class is unchecked against measurements", "r²SCAN+rVV10": -0.32, "rev-vdW-DF2": -0.24, "RPBE-D3": -0.4, "HSE06-D3": -0.49, "ωB97M-V": -0.33}, {"member": "HBr", "note": "0.7 per nm²; no bond to the surface; the search also met a lower product of a reaction, at -1.51 eV in r²SCAN+rVV10; its class is unchecked against measurements", "r²SCAN+rVV10": -0.28, "rev-vdW-DF2": -0.22, "RPBE-D3": -0.27, "HSE06-D3": -0.36, "ωB97M-V": -0.25}], "agreement": {"margin": 0.05, "all methods": {"on_each_member's_sign": {"agree": 3, "disagree": 0}, "on_each_pair's_order": {"agree": 0, "disagree": 0, "too_close_to_tell": 3}}, "rev-vdW-DF2 against r²SCAN+rVV10": {"on_each_member's_sign": {"agree": 3, "disagree": 0}, "on_each_pair's_order": {"agree": 0, "disagree": 0, "too_close_to_tell": 3}, "mean_difference": 0.0733, "mean_absolute_difference_as_percent_of_the_mean_size": 24.4, "mean_absolute_difference_in_changes_between_members_as_percent_of_their_mean_size": null}, "RPBE-D3 against r²SCAN+rVV10": {"on_each_member's_sign": {"agree": 3, "disagree": 0}, "on_each_pair's_order": {"agree": 0, "disagree": 0, "too_close_to_tell": 3}, "mean_difference": -0.0667, "mean_absolute_difference_as_percent_of_the_mean_size": 24.4, "mean_absolute_difference_in_changes_between_members_as_percent_of_their_mean_size": null}, "HSE06-D3 against r²SCAN+rVV10": {"on_each_member's_sign": {"agree": 3, "disagree": 0}, "on_each_pair's_order": {"agree": 0, "disagree": 0, "too_close_to_tell": 3}, "mean_difference": -0.133, "mean_absolute_difference_as_percent_of_the_mean_size": 44.4, "mean_absolute_difference_in_changes_between_members_as_percent_of_their_mean_size": null}, "ωB97M-V against r²SCAN+rVV10": {"on_each_member's_sign": {"agree": 3, "disagree": 0}, "on_each_pair's_order": {"agree": 0, "disagree": 0, "too_close_to_tell": 3}, "mean_difference": 0.0, "mean_absolute_difference_as_percent_of_the_mean_size": 6.7, "mean_absolute_difference_in_changes_between_members_as_percent_of_their_mean_size": null}}}]}